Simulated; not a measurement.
{"formula": "Ce2US3", "space_group": "P-3m1", "property": "a calculation that gave no result", "of": {"calculation": "a core-hole calculation", "settings": {"element": "Ce"}}, "method": {"name": "a core-hole calculation in r²SCAN, for the crystal as relaxed in r²SCAN", "program": "VASP 6.6.1"}, "notes": ["The remaining notes are on the crystal's structure and ground state.", "r²SCAN leaves the 4f electron of trivalent Ce at the Fermi level, which can make an insulator a metal. A partly filled 4f shell has several states in r²SCAN, and a calculation can end in one that is up to 0.1 eV per atom above the lowest.", "A partly filled 5f shell has several states in r²SCAN, and a calculation can end in one that is up to 0.1 eV per atom above the lowest, with another gap and another ranking of the magnetic orders. In our tests, r²SCAN's volumes for metals with moments on uranium ran from 4% too small to 7% too large.", "DFT can miss strong correlation in the 5f bands of uranium, so the real states at the Fermi level may be quite different.", "r²SCAN can give a metal moments that are too large, or that the real one lacks, and can choose the wrong order."], "caution": "The crystal's structure or ground state is in some doubt; see the notes after the results.", "structure": {"cell": {"a": 4.071, "c": 9.84}, "sites": [["Ce", "2d", "1/3", "2/3", 0.3255], ["U", "1a", 0, 0, 0], ["S", "1b", 0, 0, 0.5], ["S", "2d", "1/3", "2/3", 0.8415]], "relaxed_in": "r²SCAN", "starting_structure": "a guess, made by putting other elements into another crystal's structure, and relaxing or resizing it with learned potentials"}, "ground_state": {"method": "r²SCAN", "program": "our DFT code", "energy_above_hull_meV_per_atom": 14, "magnetic_order": "ferrimagnetic", "kind_of_order_is_decided_in_this_method": false}, "notes_on_the_results": {"notes": ["The electrons did not reach self-consistency.", "The remaining notes are on the crystal's structure and ground state.", "The ground state's moments on uranium are the spins alone, without the orbital moments that spin–orbit coupling brings. The real moments on uranium, and their order, may be quite different, and in many such metals they vanish.", "The magnetic order is undecided, since the lowest states are too close to rank with confidence."]}, "run_times": {"this_calculation": ["VASP, r²SCAN ground state with its core levels (6 atoms, 576 k-points, spin-polarised): 14 min on 16 vCPUs (AMD EPYC).", "VASP, r²SCAN ΔSCF core-level binding energy from a ground state and a core-hole run, with its SCF unconverged (48 atoms, 3×3×3 k-mesh, spin-polarised): 13 h on 16 vCPUs (AMD EPYC).", "Together these used 209 vCPU-hours."]}}